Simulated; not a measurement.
{"material": "C2/m TiO(20-1) on Fmmm Rb₂P₃(111)", "family": "metals on semiconductors and insulators", "design": {"substrate": "Rb2P3", "film": "TiO", "fit": 1}, "method": "One abrupt interface between two stoichiometric slabs in vacuum, at 0 K, with the film strained to the substrate. Indices are on the axes of each space group's standard setting. Each crystal was relaxed beforehand in r²SCAN+rVV10 in VASP. The learned potential PET-MAD ranked its faces and endings, and with D3 chose the arrangement, and but for magnetic metals and some other magnets set the film's thinning and inner displacements and each slab's far face, which DFT holds as they are. r²SCAN+rVV10 in our DFT code (PAW, 480 eV, dipole correction) relaxed up to 6 Å on each side of the interface, and the same atoms of each slab alone, for up to three pairs of endings. The values are those of the pair with the highest work of separation less the cost of its two cuts, which is the potential's less what the bare slabs gain in DFT. Band edges are those of the unstrained bulk crystals in HSE06, plus any spin–orbit shift from r²SCAN in VASP, lined up by the atoms' potentials in each slab's middle, and followed to the interface along any field there.", "check_against_measurements": {"summary": "The barriers were compared with published measurements on 249 pairs, whatever face was measured and with a pair's two barriers related by its measured gap, and were 0.45 eV off for electrons and 0.53 for holes (root mean square), with the largest misses on wide gaps. Their differences between two substrates under one metal beat predicting none, though for electrons only narrowly without the gaps of over 5 eV, but those between two metals on one substrate didn't: they were 0.44 eV off against 0.38, though 70% of those measured at 0.2 eV or more had the right sign. The works were compared with those of 62 pairs, mostly from liquid drops on ceramics or glass and then raised by 28% (the median by which the solid metals' calculated surface energies exceed their liquids' measured surface tensions), and were 0.76 J/m² too high on average, most of all on nitrides, SiC and diamond, and their differences were worse than predicting none (1.04 against 0.54 J/m²). The dipole is unchecked. Where two metals' barriers were calculated to differ by 0.65 eV or more, the measured difference was typically a third of that, so a ranking of metals is the calculation's, and may not hold in real contacts. The 25 electron barriers that were calculated at 0.6 eV or less, with 1.5 eV or more for holes, were 0.5 eV too low on average. About a fifth of the library was added after this comparison: most of its magnets, ordered alloys and semimetals, every crystal of over 24 atoms, and those with Pr, Nd or a noble gas. Eleven electron barriers with those metals, seven of them Cr's, were then 0.77 eV off, or 0.43 without Cr on BN, which was 2.2 eV too low. Three more were stopped unfinished.", "properties": {"electron barrier": {"bar": "missed, with an error in a change of substrate of 0.63 eV, against a bar of 0.40 and 1.31 for predicting no change", "least_change_taken_as_resolved": "0.65 eV"}, "hole barrier": {"bar": "missed, with an error in a change of substrate of 0.80 eV, against a bar of 0.40 and 1.71 for predicting no change", "least_change_taken_as_resolved": "0.8 eV"}}, "failed": {"a barrier's change between two metals on one substrate": "an error of 0.44 eV, against a bar of 0.40 and 0.38 for predicting no change", "work of separation": "an error in a change of 1.04 J/m², against a bar of 0.45 and 0.54 for predicting no change"}}, "known_limit": "Against measurements of liquid metals on crystals with a gap, this method's works of separation did worse than predicting no change. They are those of ideal, clean faces, and can be many times the measured ones, above all on diamond, SiC and nitrides.", "warnings": ["Nothing tests how far the two crystals would react in time, or whether this interface could be grown. Other faces, endings or oxygen contents can give very different values."], "substrate": {"formula": "Rb2P3", "space_group": "Fmmm", "lattice_lengths_A": [8.96, 9.588, 14.57], "face": "(111)", "cells_in_the_ending": 1, "outer_planes_before_relaxing": "Rb₂P, P₂ at 0.8 Å, P₂ at 2.5 Å", "on_the_relaxed_bare_face": "each element's outermost atom lies at a depth of 0.0 Å for P and 0.1 Å for Rb", "hse06_gap_eV": 1.36, "r2scan_rvv10_gap_without_spin_orbit_coupling_eV": 0.94, "spin_orbit_coupling_included": true, "bare_ionisation_energy_eV": 2.76, "bare_electron_affinity_eV": 1.4}, "film": {"formula": "TiO", "space_group": "C2/m", "lattice_lengths_A": [9.291, 4.128, 5.825], "face": "(20-1)", "cells_in_the_ending": 1, "outer_planes_before_relaxing": "TiO₃, Ti at 0.3 Å, Ti₃O₂ at 2.2 Å", "on_the_relaxed_bare_face": "each element's outermost atom lies at a depth of 0.0 Å for O and 0.2 Å for Ti", "note": "The lattice lengths are the unstrained crystal's, and the bare levels the strained film's.", "bare_work_function_eV": 2.52}, "fit": "2 cells of TiO(20-1) on 1 of Rb₂P₃(111), with [112] along [1-10], in 52.4 Å² and 100 atoms; the film is strained by +4.0% and −2.7% in the plane and −0.6% along its normal", "values": {"electron_barrier_eV": 0.5, "hole_barrier_eV": 0.85, "work_of_separation_J_per_m2": 1.1, "shortest_distance_across_A": 2.58, "interface_dipole_eV": 0.62}, "standard_errors": {}, "definitions": {"electron_barrier_eV": "The substrate's conduction edge less the Fermi level.", "hole_barrier_eV": "The Fermi level less the substrate's valence edge.", "work_of_separation_J_per_m2": "The energy to part the interface into two relaxed slabs, with the film still strained.", "shortest_distance_across_A": "The shortest distance between an atom of the substrate and one of the film.", "interface_dipole_eV": "How far joining raises the film's levels against the substrate's, from where a common vacuum level puts them."}, "search": ["the learned potential PET-MAD, with D3's dispersion, relaxed 32 placings of 2 pairs of endings, and has a work of separation of 1.35 J/m² for this one", "Rb₂P₃ ends, before relaxing and in one cell of its face, in Rb₂P, P₂ at 0.8 Å, P₂ at 2.5 Å", "TiO ends, before relaxing and in one cell of its face, in TiO₃, Ti at 0.3 Å, Ti₃O₂ at 2.2 Å"], "other_endings": ["in the same DFT with TiO ending in Ti₃O₂, TiO₃ at 2.1 Å, Ti at 2.3 Å, which ranks 0.46 J/m² behind: electron barrier 0.78 eV, hole barrier 0.57 eV, dipole +0.68 eV and work of separation 0.68 J/m², with a bare work function of 2.87 eV for TiO and Ti–P nearest across (its joined cell's furthest atom, of P, moved 1.11 Å)"], "bonding": "shortest distance across 2.58 Å (Ti–P, the film's atom first); contacts within 1.17 times their covalent radii and 0.7 Å of both atoms' shortest: Ti–P 5.7 per nm² at 2.58–2.76 Å, O–Rb 15.3 per nm² at 2.88–3.13 Å, Ti–Rb 1.9 per nm² at 3.51 Å", "structure": {"cell_A": [[6.562, 0.0, 0.0], [3.059, 7.987, 0.0], [0.0, 0.0, 48.0]], "symbols": "Rb P Rb P P P P Rb P Rb Rb P Rb P P P P Rb P Rb Rb P Rb P P P P Rb P Rb Rb P Rb P P P P Rb P Rb O Ti Ti Ti O Ti O O O Ti O Ti Ti Ti O Ti O O O Ti O Ti Ti Ti O Ti O O O Ti O Ti Ti Ti O Ti O O O Ti O Ti Ti Ti O Ti O O O Ti O Ti Ti Ti O Ti O O O Ti", "substrate_atoms": 40, "positions_from_the_learned_potential_A": [[3.23, 2.04, 7.11], [6.48, 0.91, 7.1], [5.07, 6.06, 7.41], [8.32, 7.36, 7.96], [6.44, 2.89, 7.92], [7.01, 7.83, 9.61], [5.2, 3.35, 9.63], [1.92, 4.69, 10.31], [3.94, 1.82, 10.48], [0.62, 0.66, 10.5], [6.76, 7.46, 13.09], [3.44, 6.28, 13.09], [5.45, 3.39, 13.27], [2.17, 4.74, 13.88], [0.38, 0.26, 13.97], [7.47, 5.17, 15.56], [5.67, 0.69, 15.65], [2.39, 2.04, 16.26], [7.47, 7.13, 16.44], [4.14, 5.95, 16.45], [7.2, 4.78, 19.06], [3.88, 3.6, 19.06], [5.9, 0.7, 19.25], [2.61, 2.05, 19.85], [3.88, 5.56, 19.94], [1.35, 2.49, 21.53], [2.61, 6.0, 21.62], [5.9, 7.35, 22.23], [7.91, 4.45, 22.41], [4.59, 3.27, 22.42], [1.01, 1.91, 24.78], [4.29, 0.81, 25.13], [2.81, 5.92, 25.39], [6.04, 7.25, 25.88], [4.24, 2.83, 25.9], [4.95, 7.7, 27.72], [3.15, 3.17, 27.75], [6.4, 4.61, 28.18], [1.43, 1.84, 27.88], [5.02, 0.54, 28.41], [2.59, 5.89, 40.9], [7.2, 6.55, 40.56], [4.46, 5.25, 40.55], [3.38, 7.9, 40.56], [4.88, 0.59, 40.87], [5.22, 7.27, 38.7], [7.22, 6.58, 38.58], [3.34, 7.91, 38.58], [4.51, 5.25, 38.56], [4.96, 0.58, 38.67], [5.27, 7.26, 36.58], [3.31, 7.92, 36.55], [7.21, 6.58, 36.54], [4.55, 5.25, 36.53], [2.59, 5.91, 36.47], [4.86, 0.62, 34.58], [3.34, 7.91, 34.5], [4.52, 5.25, 34.49], [7.23, 6.58, 34.49], [2.64, 5.89, 34.38], [4.91, 0.61, 32.48], [4.48, 5.24, 32.41], [3.32, 7.9, 32.44], [7.27, 6.57, 32.41], [5.3, 7.25, 32.36], [2.5, 5.92, 30.54], [4.49, 5.28, 30.29], [7.2, 6.57, 30.35], [3.43, 7.9, 30.43], [5.34, 7.15, 30.31], [1.06, 1.9, 40.9], [5.67, 2.55, 40.56], [2.93, 1.25, 40.55], [1.85, 3.91, 40.56], [6.41, 4.58, 40.87], [3.69, 3.27, 38.7], [5.7, 2.59, 38.58], [1.81, 3.91, 38.58], [2.98, 1.25, 38.56], [6.49, 4.57, 38.67], [3.74, 3.27, 36.58], [1.78, 3.92, 36.55], [5.68, 2.59, 36.54], [3.02, 1.26, 36.53], [1.06, 1.91, 36.47], [6.39, 4.62, 34.58], [1.8, 3.92, 34.51], [2.99, 1.26, 34.5], [5.69, 2.59, 34.49], [1.11, 1.9, 34.37], [6.43, 4.6, 32.47], [2.96, 1.25, 32.46], [1.81, 3.95, 32.45], [5.73, 2.59, 32.42], [3.75, 3.22, 32.38], [1.01, 1.98, 30.42], [2.9, 1.26, 30.5], [5.7, 2.62, 30.38], [1.88, 3.9, 30.42], [3.87, 3.33, 30.34]], "relaxed_positions_A": [[3.23, 2.04, 7.11], [6.48, 0.91, 7.1], [5.07, 6.06, 7.41], [8.32, 7.36, 7.96], [6.44, 2.89, 7.92], [7.01, 7.83, 9.61], [5.2, 3.35, 9.63], [1.92, 4.69, 10.31], [3.94, 1.82, 10.48], [0.62, 0.66, 10.5], [6.76, 7.46, 13.09], [3.44, 6.28, 13.09], [5.45, 3.39, 13.27], [2.17, 4.74, 13.88], [0.38, 0.26, 13.97], [7.47, 5.17, 15.56], [5.67, 0.69, 15.65], [2.39, 2.04, 16.26], [7.47, 7.13, 16.44], [4.14, 5.95, 16.45], [7.2, 4.78, 19.06], [3.88, 3.6, 19.06], [5.9, 0.7, 19.25], [2.61, 2.05, 19.85], [3.88, 5.56, 19.94], [1.35, 2.49, 21.53], [2.61, 6.0, 21.62], [5.9, 7.35, 22.23], [7.91, 4.45, 22.41], [4.59, 3.27, 22.42], [0.99, 1.96, 24.81], [4.29, 0.81, 25.13], [2.81, 5.91, 25.34], [6.01, 7.26, 25.86], [4.23, 2.82, 25.89], [4.91, 7.68, 27.69], [3.14, 3.2, 27.72], [6.42, 4.59, 28.19], [1.43, 1.83, 27.92], [4.99, 0.55, 28.44], [2.52, 5.92, 40.89], [7.13, 6.58, 40.55], [4.39, 5.28, 40.54], [3.31, 7.93, 40.55], [4.81, 0.62, 40.87], [5.15, 7.3, 38.7], [7.15, 6.61, 38.58], [3.26, 7.94, 38.58], [4.44, 5.28, 38.56], [4.89, 0.61, 38.66], [5.2, 7.29, 36.58], [3.24, 7.94, 36.55], [7.14, 6.61, 36.53], [4.48, 5.28, 36.52], [2.52, 5.94, 36.47], [4.8, 0.66, 34.63], [3.26, 7.93, 34.51], [4.47, 5.27, 34.47], [7.23, 6.59, 34.49], [2.62, 5.88, 34.36], [4.9, 0.61, 32.52], [4.48, 5.25, 32.36], [3.33, 7.91, 32.45], [7.29, 6.55, 32.42], [5.31, 7.26, 32.37], [2.5, 5.94, 30.58], [4.47, 5.27, 30.22], [7.21, 6.54, 30.35], [3.46, 7.86, 30.42], [5.35, 7.07, 30.34], [0.99, 1.93, 40.89], [5.6, 2.58, 40.55], [2.86, 1.28, 40.54], [1.78, 3.94, 40.55], [6.34, 4.61, 40.87], [3.62, 3.3, 38.7], [5.62, 2.62, 38.58], [1.74, 3.94, 38.58], [2.91, 1.28, 38.56], [6.42, 4.6, 38.66], [3.67, 3.29, 36.58], [1.71, 3.95, 36.55], [5.61, 2.62, 36.53], [2.95, 1.29, 36.52], [0.99, 1.94, 36.47], [6.31, 4.65, 34.63], [1.72, 3.94, 34.51], [2.95, 1.27, 34.51], [5.7, 2.6, 34.48], [1.09, 1.89, 34.37], [6.43, 4.6, 32.51], [2.95, 1.26, 32.48], [1.83, 3.92, 32.45], [5.78, 2.58, 32.4], [3.77, 3.19, 32.39], [1.01, 1.97, 30.46], [2.87, 1.25, 30.54], [5.71, 2.62, 30.33], [1.95, 3.9, 30.42], [3.94, 3.36, 30.36]], "largest_force_eV_per_A": 0.037}, "run_times": ["structure search with the learned potential PET-MAD and D3 (100 atoms): 195 s on 16 vCPUs (Intel Xeon).", "r²SCAN+rVV10 potentials and edges of a bulk crystal in our DFT code (10 atoms): 9 s on 16 vCPUs (Intel Xeon).", "HSE06 band edges of a bulk crystal in our DFT code (10 atoms): 11 s on 16 vCPUs (AMD EPYC).", "r²SCAN+rVV10 relaxation of a slab in our DFT code, 5 runs (40 to 100 atoms): 47 to 329 s each on 16 vCPUs (Intel Xeon).", "r²SCAN+rVV10 single point of a slab in our DFT code, 5 runs (40 to 100 atoms): 46 to 310 s each on 16 vCPUs (Intel Xeon)."]}